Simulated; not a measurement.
{"formula": "Na3PoS2", "space_group": "Ibam", "property": "Bader charges", "method": {"name": "r²SCAN+rVV10, with Bader's analysis of the density", "program": "our DFT code", "known_error": "In our tests on over 100 crystals, our DFT code's and VASP's mean charges of an element differed by 0.01 e in the median, and by about 0.3 e at most, in perchlorates, where our DFT code's match a calculation with all the electrons."}, "notes": ["A Bader charge is not an oxidation state: in a salt it's usually smaller, and in an alloy it also counts how the atoms share the space.", "Our own script averages the atoms' charges, and gives any maximum of the density on a bond between two like atoms of a non-metal or metalloid to those atoms.", "Electrons between the atoms, as in an electride, count as an atom's unless the density has a maximum there.", "The values leave out spin–orbit coupling.", "The remaining notes are on the crystal's structure and ground state.", "Nearly all the compounds of Po from which the hull is built are copies of like elements' compounds, so a missing competing phase is likelier than usual."], "values": {"mean_charges_e": {"Na": 0.85, "Po": 0.16, "S": -1.35}, "mean_basin_volumes_Å3": {"Na": 9.8, "Po": 40.9, "S": 39.2}}, "structure": {"cell": {"a": 6.73, "b": 13.204, "c": 6.683}, "sites": [["Na", "4a", 0, 0, 0.25], ["Na", "8g", 0, 0.2715, 0.25], ["Po", "4d", 0.5, 0, 0], ["S", "8j", 0.2001, 0.1413, 0]], "relaxed_in": "r²SCAN+rVV10", "starting_structure": "a guess, made by putting other elements into another crystal's structure, with its cell estimated from like compounds, by learned potentials and a fit to DFT's volumes"}, "ground_state": {"method": "r²SCAN+rVV10", "program": "our DFT code", "energy_above_hull_meV_per_atom": 35, "magnetic_order": "none"}, "notes_on_the_results": {"notes": ["The remaining notes are on the crystal's structure and ground state.", "Spin–orbit coupling takes the ground state's density of states at the Fermi level from 0.38 to 0.00 per eV per atom."]}, "run_times": {"this_property": ["Our DFT code, r²SCAN+rVV10 single point with Bader charges (12 atoms, 288 k-points): 26 s on 16 vCPUs (Intel Xeon)."]}}